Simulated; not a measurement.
{"material": "Pmmn Cu₃Al(100) on R-3 NiTiO₃(0001)", "family": "metals on semiconductors and insulators", "design": {"substrate": "NiTiO3", "film": "Cu3Al", "fit": 1}, "method": "One abrupt interface between two stoichiometric slabs in vacuum, at 0 K, with the film strained to the substrate. Indices are on the axes of each space group's standard setting. Each crystal was relaxed beforehand in r²SCAN+rVV10 in VASP. The learned potential PET-MAD ranked its faces and endings, and with D3 chose the arrangement, and but for magnetic metals and some other magnets set the film's thinning and inner displacements and each slab's far face, which DFT holds as they are. r²SCAN+rVV10 in our DFT code (PAW, 480 eV, dipole correction) relaxed up to 6 Å on each side of the interface, and the same atoms of each slab alone, for up to three pairs of endings. The values are those of the pair with the highest work of separation less the cost of its two cuts, which is the potential's less what the bare slabs gain in DFT. Band edges are those of the unstrained bulk crystals in HSE06, plus any spin–orbit shift from r²SCAN in VASP, lined up by the atoms' potentials in each slab's middle, and followed to the interface along any field there.", "check_against_measurements": {"summary": "The barriers were compared with published measurements on 249 pairs, whatever face was measured and with a pair's two barriers related by its measured gap, and were 0.45 eV off for electrons and 0.53 for holes (root mean square), with the largest misses on wide gaps. Their differences between two substrates under one metal beat predicting none, though for electrons only narrowly without the gaps of over 5 eV, but those between two metals on one substrate didn't: they were 0.44 eV off against 0.38, though 70% of those measured at 0.2 eV or more had the right sign. The works were compared with those of 62 pairs, mostly from liquid drops on ceramics or glass and then raised by 28% (the median by which the solid metals' calculated surface energies exceed their liquids' measured surface tensions), and were 0.76 J/m² too high on average, most of all on nitrides, SiC and diamond, and their differences were worse than predicting none (1.04 against 0.54 J/m²). The dipole is unchecked. Where two metals' barriers were calculated to differ by 0.65 eV or more, the measured difference was typically a third of that, so a ranking of metals is the calculation's, and may not hold in real contacts. The 25 electron barriers that were calculated at 0.6 eV or less, with 1.5 eV or more for holes, were 0.5 eV too low on average. About a fifth of the library was added after this comparison: most of its magnets, ordered alloys and semimetals, every crystal of over 24 atoms, and those with Pr, Nd or a noble gas. Eleven electron barriers with those metals, seven of them Cr's, were then 0.77 eV off, or 0.43 without Cr on BN, which was 2.2 eV too low. Three more were stopped unfinished.", "properties": {"electron barrier": {"bar": "missed, with an error in a change of substrate of 0.63 eV, against a bar of 0.40 and 1.31 for predicting no change", "least_change_taken_as_resolved": "0.65 eV"}, "hole barrier": {"bar": "missed, with an error in a change of substrate of 0.80 eV, against a bar of 0.40 and 1.71 for predicting no change", "least_change_taken_as_resolved": "0.8 eV"}}, "failed": {"a barrier's change between two metals on one substrate": "an error of 0.44 eV, against a bar of 0.40 and 0.38 for predicting no change", "work of separation": "an error in a change of 1.04 J/m², against a bar of 0.45 and 0.54 for predicting no change"}}, "known_limit": "Against measurements of liquid metals on crystals with a gap, this method's works of separation did worse than predicting no change. They are those of ideal, clean faces, and can be many times the measured ones, above all on diamond, SiC and nitrides. Our DFT code often warns that a k-mesh, which is shifted off Γ, lacks the crystal's symmetry. For 107 bulk crystals with that warning, the HSE06 gaps were within 0.1 eV of VASP's. Its effect on the slabs is untested.", "warnings": ["HSE06 can miss a magnet's gap by over 1 eV. It makes those of iron(III)'s and chromium(III)'s oxides too wide, and those of manganese(II)'s compounds too narrow.", "Nothing tests how far the two crystals would react in time, or whether this interface could be grown. Other faces, endings or oxygen contents can give very different values."], "caution": "Some of these results are doubtful; see the notes after them.", "substrate": {"formula": "NiTiO3", "space_group": "R-3", "lattice_lengths_A": [5.018, 5.018, 13.658], "face": "(0001)", "cells_in_the_ending": 1, "outer_planes_before_relaxing": "Ni, O₃ at 0.9 Å, Ti at 1.7 Å, Ti at 2.4 Å", "on_the_relaxed_bare_face": "each element's outermost atom lies at a depth of 0.0 Å for Ni, 0.5 Å for O and 1.3 Å for Ti", "hse06_gap_eV": 4.17, "r2scan_rvv10_gap_without_spin_orbit_coupling_eV": 2.34, "spin_orbit_coupling_included": false, "bare_ionisation_energy_eV": 6.54, "bare_electron_affinity_eV": 2.37}, "film": {"formula": "Cu3Al", "space_group": "Pmmn", "lattice_lengths_A": [4.175, 5.096, 4.498], "face": "(100)", "cells_in_the_ending": 1, "outer_planes_before_relaxing": "Cu₃Al, Cu₃Al at 2.1 Å", "on_the_relaxed_bare_face": "each element's outermost atom lies at a depth of 0.0 Å for Al and 0.1 Å for Cu", "note": "The lattice lengths are the unstrained crystal's, and the bare levels the strained film's.", "bare_work_function_eV": 4.92}, "fit": "2 cells of Cu₃Al(100) on 2 of NiTiO₃(0001), with [010] along [2-1-10], in 43.6 Å² and 128 atoms; the film is strained by −1.5% and −3.4% in the plane and +1.4% along its normal", "values": {"electron_barrier_eV": 1.5, "hole_barrier_eV": 2.66, "work_of_separation_J_per_m2": 1.45, "shortest_distance_across_A": 1.85, "interface_dipole_eV": 1.05}, "standard_errors": {}, "definitions": {"electron_barrier_eV": "The substrate's conduction edge less the Fermi level.", "hole_barrier_eV": "The Fermi level less the substrate's valence edge.", "work_of_separation_J_per_m2": "The energy to part the interface into two relaxed slabs, with the film still strained.", "shortest_distance_across_A": "The shortest distance between an atom of the substrate and one of the film.", "interface_dipole_eV": "How far joining raises the film's levels against the substrate's, from where a common vacuum level puts them."}, "search": ["the learned potential PET-MAD, with D3's dispersion, relaxed 32 placings, and has a work of separation of 1.25 J/m² for this one", "NiTiO₃ ends, before relaxing and in one cell of its face, in Ni, O₃ at 0.9 Å, Ti at 1.7 Å, Ti at 2.4 Å", "Cu₃Al ends, before relaxing and in one cell of its face, in Cu₃Al, Cu₃Al at 2.1 Å", "the potential has no spin, and was given Mg in place of Ni"], "other_endings": [], "bonding": "shortest distance across 1.85 Å (Al–O, the film's atom first); contacts within 1.17 times their covalent radii and 0.7 Å of both atoms' shortest: Al–O 4.6 per nm² at 1.85 Å, Cu–Ni 6.9 per nm² at 2.31–2.97 Å", "magnetism": ["bulk NiTiO₃ is antiferromagnetic, with 1.6 µB on Ni, which came lowest from 8 collinear starts in VASP's r²SCAN before it was relaxed, by 3 meV for each magnetic atom; longer and non-collinear orders weren't tried, and the real crystal's may differ", "in our DFT code's spheres, which differ from VASP's, its magnetic atoms nearest the interface have 1.3 to 1.4 µB on Ni, against 1.5 µB on Ni at the bare face; inside the slab they have 1.6 µB on Ni", "NiTiO₃'s cells are counted as magnetic ones, and its slab's moments needn't cancel", "with spins started as in the bulk, the joined cell has −1.1 µB, and its parts 0.0"], "moments_of_the_structures_atoms_bohr_magnetons": [1.54, 0.07, 0.07, 0.08, 0.01, -0.04, -0.07, -0.07, -0.07, -1.62, -1.63, -0.07, -0.07, -0.07, -0.04, 0.05, 0.07, 0.07, 0.07, 1.62, 1.62, 0.07, 0.07, 0.07, 0.05, -0.04, -0.07, -0.07, -0.07, -1.62, -1.63, -0.07, -0.07, -0.07, -0.04, 0.01, 0.04, 0.03, 0.03, 1.37, 1.54, 0.07, 0.07, 0.08, 0.01, -0.04, -0.07, -0.07, -0.07, -1.62, -1.63, -0.07, -0.07, -0.07, -0.04, 0.05, 0.07, 0.07, 0.07, 1.62, 1.61, 0.07, 0.07, 0.07, 0.05, -0.04, -0.07, -0.07, -0.07, -1.62, -1.61, -0.07, -0.08, -0.07, -0.04, -0.0, 0.03, 0.03, 0.04, 1.27, -0.0, -0.01, -0.0, -0.0, -0.0, -0.0, -0.0, -0.0, -0.0, -0.0, -0.0, -0.0, -0.0, -0.0, -0.0, -0.0, 0.0, -0.0, -0.01, 0.0, -0.0, 0.02, -0.0, 0.0, -0.0, -0.0, -0.0, -0.0, -0.0, 0.0, -0.0, -0.0, -0.0, -0.0, -0.0, -0.0, -0.0, -0.0, 0.0, -0.0, -0.0, -0.0, -0.01, -0.0, 0.0, -0.0, 0.0, -0.0], "structure": {"cell_A": [[5.018, 0.0, 0.0], [0.0, 8.692, 0.0], [0.0, 0.0, 43.2]], "symbols": "Ni O O O Ti Ti O O O Ni Ni O O O Ti Ti O O O Ni Ni O O O Ti Ti O O O Ni Ni O O O Ti Ti O O O Ni Ni O O O Ti Ti O O O Ni Ni O O O Ti Ti O O O Ni Ni O O O Ti Ti O O O Ni Ni O O O Ti Ti O O O Ni Cu Cu Cu Al Cu Cu Cu Al Cu Cu Cu Al Cu Cu Cu Al Cu Cu Cu Al Cu Cu Cu Al Cu Cu Cu Al Cu Cu Cu Al Cu Cu Cu Al Cu Cu Cu Al Cu Cu Cu Al Cu Cu Cu Al", "substrate_atoms": 80, "positions_from_the_learned_potential_A": [[2.51, 1.45, 6.64], [1.62, 3.08, 7.0], [4.36, 1.4, 7.0], [4.05, 4.21, 7.0], [5.02, 2.9, 7.83], [5.02, 8.69, 8.34], [0.84, 4.21, 9.21], [0.72, 1.51, 9.21], [3.46, 2.97, 9.21], [2.51, 1.45, 10.17], [5.02, 2.9, 10.69], [1.69, 0.14, 11.64], [1.79, 2.81, 11.64], [4.05, 1.39, 11.64], [2.51, 4.35, 12.43], [2.51, 1.45, 13.05], [0.82, 1.31, 13.84], [3.23, 2.98, 13.84], [3.48, 0.06, 13.84], [0.0, 2.9, 14.79], [5.02, 0.0, 15.24], [4.2, 1.59, 16.19], [4.3, 4.26, 16.19], [1.54, 2.84, 16.19], [2.51, 1.45, 16.98], [5.02, 2.9, 17.6], [3.33, 2.76, 18.39], [3.23, 0.09, 18.39], [0.97, 1.51, 18.39], [2.51, 4.35, 19.29], [2.49, 1.45, 19.86], [1.66, 3.09, 20.81], [4.33, 1.4, 20.77], [4.07, 4.31, 20.82], [5.0, 2.87, 21.65], [0.05, 0.04, 22.15], [0.97, 4.12, 23.29], [0.76, 1.52, 22.9], [3.51, 3.02, 22.94], [2.6, 1.47, 23.64], [5.02, 5.8, 6.64], [4.13, 7.43, 7.0], [1.85, 5.75, 7.0], [1.54, 8.56, 7.0], [2.51, 7.24, 7.83], [2.51, 4.35, 8.34], [3.35, 8.56, 9.21], [3.23, 5.86, 9.21], [0.95, 7.32, 9.21], [5.02, 5.8, 10.17], [2.51, 7.24, 10.69], [4.2, 4.49, 11.64], [4.3, 7.16, 11.64], [1.54, 5.74, 11.64], [0.0, 8.69, 12.43], [5.02, 5.79, 13.05], [3.33, 5.65, 13.84], [0.72, 7.33, 13.84], [0.97, 4.4, 13.84], [2.51, 7.24, 14.79], [2.51, 4.35, 15.24], [1.69, 5.94, 16.19], [1.79, 8.61, 16.19], [4.05, 7.19, 16.19], [0.0, 5.79, 16.98], [2.51, 7.24, 17.6], [0.82, 7.1, 18.39], [0.72, 4.43, 18.39], [3.48, 5.85, 18.39], [0.0, 8.69, 19.27], [0.02, 5.79, 19.84], [4.2, 7.37, 20.8], [1.75, 5.74, 20.88], [1.54, 8.57, 20.81], [2.6, 7.25, 21.68], [2.53, 4.36, 22.15], [3.4, 8.58, 22.9], [3.18, 5.88, 22.96], [0.95, 7.5, 23.33], [4.98, 5.8, 23.6], [1.08, 5.08, 36.45], [4.85, 7.25, 36.45], [2.33, 7.25, 36.45], [3.59, 5.07, 36.56], [3.59, 7.97, 34.34], [4.83, 5.79, 34.34], [2.34, 5.79, 34.34], [1.07, 7.96, 34.35], [1.08, 5.07, 32.24], [4.84, 7.24, 32.24], [2.33, 7.24, 32.24], [3.59, 5.08, 32.24], [3.58, 7.97, 30.12], [4.84, 5.8, 30.16], [2.34, 5.8, 30.15], [1.08, 7.95, 30.13], [1.1, 5.07, 28.09], [4.83, 7.26, 28.03], [2.3, 7.26, 27.95], [3.59, 5.07, 28.06], [3.6, 7.97, 25.91], [4.92, 5.76, 26.09], [2.37, 5.76, 25.92], [1.1, 7.9, 25.2], [1.08, 0.73, 36.45], [4.85, 2.9, 36.45], [2.33, 2.91, 36.45], [3.59, 0.73, 36.56], [3.59, 3.62, 34.34], [4.83, 1.45, 34.34], [2.34, 1.45, 34.34], [1.07, 3.61, 34.35], [1.08, 0.73, 32.24], [4.84, 2.89, 32.24], [2.33, 2.9, 32.24], [3.59, 0.73, 32.24], [3.59, 3.62, 30.13], [4.83, 1.45, 30.14], [2.33, 1.45, 30.16], [1.07, 3.61, 30.13], [1.05, 0.73, 28.08], [4.87, 2.91, 27.93], [2.34, 2.91, 28.04], [3.58, 0.75, 28.04], [3.55, 3.59, 25.88], [4.82, 1.42, 25.87], [2.22, 1.43, 26.06], [1.04, 3.65, 25.15]], "relaxed_positions_A": [[2.51, 1.45, 6.64], [1.62, 3.08, 7.0], [4.36, 1.4, 7.0], [4.05, 4.21, 7.0], [5.02, 2.9, 7.83], [5.02, 8.69, 8.34], [0.84, 4.21, 9.21], [0.72, 1.51, 9.21], [3.46, 2.97, 9.21], [2.51, 1.45, 10.17], [5.02, 2.9, 10.69], [1.69, 0.14, 11.64], [1.79, 2.81, 11.64], [4.05, 1.39, 11.64], [2.51, 4.35, 12.43], [2.51, 1.45, 13.05], [0.82, 1.31, 13.84], [3.23, 2.98, 13.84], [3.48, 0.06, 13.84], [0.0, 2.9, 14.79], [5.02, 0.0, 15.24], [4.2, 1.59, 16.19], [4.3, 4.26, 16.19], [1.54, 2.84, 16.19], [2.51, 1.45, 16.98], [5.02, 2.9, 17.6], [3.33, 2.76, 18.39], [3.23, 0.09, 18.39], [0.97, 1.51, 18.39], [2.51, 4.36, 19.36], [2.5, 1.46, 19.81], [1.68, 3.09, 20.77], [4.33, 1.41, 20.73], [4.1, 4.32, 20.8], [5.03, 2.87, 21.65], [0.05, 0.06, 22.1], [0.98, 4.12, 23.24], [0.82, 1.51, 22.88], [3.51, 2.99, 22.9], [2.64, 1.48, 23.78], [5.02, 5.8, 6.64], [4.13, 7.43, 7.0], [1.85, 5.75, 7.0], [1.54, 8.56, 7.0], [2.51, 7.24, 7.83], [2.51, 4.35, 8.34], [3.35, 8.56, 9.21], [3.23, 5.86, 9.21], [0.95, 7.32, 9.21], [5.02, 5.8, 10.17], [2.51, 7.24, 10.69], [4.2, 4.49, 11.64], [4.3, 7.16, 11.64], [1.54, 5.74, 11.64], [0.0, 8.69, 12.43], [5.02, 5.79, 13.05], [3.33, 5.65, 13.84], [0.72, 7.33, 13.84], [0.97, 4.4, 13.84], [2.51, 7.24, 14.79], [2.51, 4.35, 15.24], [1.69, 5.94, 16.19], [1.79, 8.61, 16.19], [4.05, 7.19, 16.19], [0.0, 5.79, 16.98], [2.51, 7.24, 17.6], [0.82, 7.1, 18.39], [0.72, 4.43, 18.39], [3.48, 5.85, 18.39], [0.01, 8.69, 19.34], [0.02, 5.79, 19.79], [4.22, 7.36, 20.77], [1.75, 5.74, 20.83], [1.55, 8.58, 20.75], [2.6, 7.27, 21.67], [2.57, 4.38, 22.1], [3.38, 8.64, 22.84], [3.19, 5.9, 22.95], [0.93, 7.47, 23.26], [4.98, 5.77, 23.6], [1.08, 5.09, 36.42], [4.84, 7.26, 36.43], [2.33, 7.26, 36.42], [3.58, 5.08, 36.53], [3.58, 7.98, 34.31], [4.83, 5.8, 34.31], [2.33, 5.8, 34.31], [1.07, 7.97, 34.32], [1.07, 5.08, 32.22], [4.84, 7.25, 32.22], [2.33, 7.25, 32.21], [3.58, 5.09, 32.21], [3.58, 7.96, 30.08], [4.83, 5.8, 30.12], [2.34, 5.8, 30.1], [1.08, 7.96, 30.1], [1.08, 5.07, 28.03], [4.83, 7.25, 27.95], [2.3, 7.25, 27.9], [3.59, 5.06, 28.01], [3.57, 7.96, 25.86], [4.87, 5.74, 25.99], [2.33, 5.74, 25.89], [1.08, 7.87, 25.06], [1.08, 0.74, 36.42], [4.84, 2.91, 36.43], [2.33, 2.92, 36.42], [3.58, 0.74, 36.53], [3.58, 3.63, 34.31], [4.83, 1.46, 34.31], [2.33, 1.46, 34.31], [1.07, 3.62, 34.32], [1.07, 0.74, 32.22], [4.84, 2.9, 32.22], [2.33, 2.91, 32.21], [3.58, 0.74, 32.21], [3.59, 3.61, 30.08], [4.82, 1.46, 30.11], [2.33, 1.45, 30.14], [1.07, 3.62, 30.11], [1.04, 0.73, 28.06], [4.87, 2.9, 27.88], [2.32, 2.9, 28.0], [3.56, 0.74, 28.02], [3.52, 3.56, 25.85], [4.78, 1.4, 25.83], [2.18, 1.41, 26.04], [1.02, 3.62, 25.02]], "largest_force_eV_per_A": 0.077}, "notes_on_the_results": {"warnings": ["The slab of NiTiO₃ carries a field, by which its levels are put 0.13 eV lower at the interface than in its middle. The values are less sure for that."]}, "run_times": ["structure search with the learned potential PET-MAD and D3 (128 atoms): 293 s on 16 vCPUs (AMD EPYC).", "r²SCAN+rVV10 potentials and edges of a bulk crystal in our DFT code (20 atoms): 50 s on 16 vCPUs (Intel Xeon).", "HSE06 band edges of a bulk crystal in our DFT code (20 atoms): 26 s on 60 vCPUs (Intel Xeon).", "r²SCAN+rVV10 relaxation of a slab in our DFT code, 3 runs (48 to 128 atoms): 50 to 1,079 s each on 16 vCPUs (AMD EPYC).", "r²SCAN+rVV10 single point of a slab in our DFT code (128 atoms): 855 s on 60 vCPUs (Intel Xeon).", "r²SCAN+rVV10 single point of a slab in our DFT code, 2 runs (48 to 80 atoms): 40 to 218 s each on 16 vCPUs (AMD EPYC)."]}